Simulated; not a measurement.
{"series": "Competing phases: perovskite BaMO₃ with 1 Ca for Ba in 8 formula units, stress-free", "what_changes": "M", "about": "These values are gathered from the members' own records, and the series may have further members that aren't given here. A pair of members is compared in the methods that have both. The methods disagree on it if two put it in opposite orders, each by more than any stated margin, and it's otherwise too close to tell if one is within that margin. Signs are counted likewise. A percentage is null where the mean size is within the margin. Agreement between methods doesn't show that they're right.", "quantities": [{"quantity": "its energy over the compounds into which it could split, in meV per formula unit", "methods_and_checks": ["DFT in VASP at 0 K, in small ordered cells, from structures that the learned potential PET-MAD proposed. Each functional has its own relaxations, but for HSE06, which is on the r²SCAN+rVV10 structures. For such cells it has no check against measurements. A doped cell is one arrangement in one shape of cell, either of which can decide the sign of a change."], "members": [{"member": "Ti", "r²SCAN+rVV10": 65.0, "PBEsol": 57.4, "LDA": 66.5, "HSE06": 58.0}, {"member": "Zr", "r²SCAN+rVV10": 105.6, "PBEsol": 85.4, "LDA": 94.0, "HSE06": 92.0}], "agreement": {"margin": 1.5, "all methods": {"on_each_member's_sign": {"agree": 2, "disagree": 0}, "on_each_pair's_order": {"agree": 1, "disagree": 0}}, "PBEsol against r²SCAN+rVV10": {"on_each_member's_sign": {"agree": 2, "disagree": 0}, "on_each_pair's_order": {"agree": 1, "disagree": 0}, "mean_difference": -13.9, "mean_absolute_difference_as_percent_of_the_mean_size": 16.3, "mean_absolute_difference_in_changes_between_members_as_percent_of_their_mean_size": 31.0}, "LDA against r²SCAN+rVV10": {"on_each_member's_sign": {"agree": 2, "disagree": 0}, "on_each_pair's_order": {"agree": 1, "disagree": 0}, "mean_difference": -5.05, "mean_absolute_difference_as_percent_of_the_mean_size": 7.7, "mean_absolute_difference_in_changes_between_members_as_percent_of_their_mean_size": 32.3}, "HSE06 against r²SCAN+rVV10": {"on_each_member's_sign": {"agree": 2, "disagree": 0}, "on_each_pair's_order": {"agree": 1, "disagree": 0}, "mean_difference": -10.3, "mean_absolute_difference_as_percent_of_the_mean_size": 12.1, "mean_absolute_difference_in_changes_between_members_as_percent_of_their_mean_size": 16.3}}}]}